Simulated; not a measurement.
{"property": "nucleation of a metal on a surface: a small cluster, flat against heaped", "metal": "Ir", "atoms": 3, "substrate": "α-cristobalite SiO₂(101) with 4.9 Cl per nm²", "series": ["Ir clusters on α-cristobalite SiO₂(101) with 4.9 Cl per nm², by the number of atoms", "Clusters of 3 atoms on α-cristobalite SiO₂(101) with 4.9 Cl per nm², by the metal", "Clusters of 3 Ir atoms, by the substrate"], "slab": "The slab was cut from the bulk crystal, with two sheets of tetrahedra. Its lowest layers are held at the bulk's places, and their cut bonds are capped with H. Its top was annealed with the learned potential PET-MAD-S 1.6, and r²SCAN+rVV10 then chose among several forms. Its cell has 104 atoms.", "method": "Plane-wave PAW DFT, with a dipole correction, a 2×2 k-mesh and 0.03 eV of Gaussian smearing, from which the energies are extrapolated to none. r²SCAN+rVV10 (cutoff 570 eV) chose the structures. PBEsol (510 eV) and rev-vdW-DF2 (510 eV) relaxed those again wherever they give a value, with no wider search. All are on r²SCAN+rVV10's lattice. In the DFT code each final energy had a search for lower electronic states with collinear spins, which doesn't try every magnetic order. There is no spin–orbit, zero-point or thermal term, and no vibrations were calculated. The free atom is in each method's lowest state, which needn't be the real atom's.", "search": "The learned potentials PET-MAD-S v1.6.0 and PET-OMat-S v1.0.0 (with D3) and a third one relaxed 390 random, grown and altered starts, and any that split or came within 4.3 Å of its periodic image was dropped. r²SCAN+rVV10 at 450 eV on a 1×1 k-mesh shifted off Γ began to relax 21 of their low structures, and went on with 13, of which 3 had the full settings. A potential also chose some of the relaxations' steps, but every structure here ends on DFT's own forces (at most 0.06 eV/Å, or 0.08 in the other relaxed methods).", "definitions": "A cluster is heaped if an atom sits on top of others, or stands over 1.2 Å above one and clearly further from the slab, so an upright one counts. Any other is called flat, and can be tilted, puckered or even three-dimensional. Either may be a saddle. One under which a bond of the slab has parted counts apart, as reacted. Reactions, alloying and defects weren't searched for. But for their difference, the energies are of the lower of flat and heaped, and a positive binding is a gain.", "known_errors": "This method missed our own marks against measurements. In r²SCAN+rVV10, dimers' binding on metals had a median error of 47% (0.09 eV; always guessing the measured median gives 34%), too strong in 6 of 14, with the right sign in 10 of 11 changes over 0.1 eV. Lone atoms' binding, nearly all on metals, had a median error of 26% (0.53 eV; always guessing the measured median gives 15%), too strong in 21 of 26, with the right sign in 48 of 62 changes over 0.1 eV. Whether the flat cluster of six is the lower gave the observed wetting in 50 of 59 pairs, and wrongly said 'wets' in 9 and 'does not wet' in 0, while guessing that metals alone are wetted gets 50. No nitride, silica or passivated face was among these. A search of twice the effort from another seed, on 25 random pairs of this sort, ended over 0.1 eV lower for 8 of 129 structures and as much higher for 1 (by at most 1.2 eV, or 11% of that one's binding against free atoms). It found 6 forms that the first hadn't, and missed 3. With a denser mesh (and a metal one layer thicker) or a wider sheet, the binding per atom of 12 clusters of four against free atoms moved by at most 0.09 eV (2%). Heaped less flat moved by at most 0.11 eV (10% of its mean size), but for one case whose new search missed the lowest heap, by 2.0 eV.", "doubts": ["Some of these results are doubtful; see the notes after them."], "energies_eV": {"binding per atom, against lone adatoms": {"r²SCAN+rVV10": 1.7, "rev-vdW-DF2": 1.77}, "binding of the last atom, against a lone adatom": {"r²SCAN+rVV10": 2.83}, "energy per atom over the bulk metal": {"r²SCAN+rVV10": 4.28, "rev-vdW-DF2": 4.18}, "binding per atom, against free atoms": {"r²SCAN+rVV10": 3.3, "rev-vdW-DF2": 3.53}}, "agreement_on_the_sign": {"binding per atom, against lone adatoms": "all 2 methods agree"}, "changes_of_form": ["In PBEsol the heaped cluster reacted with the surface."], "forms_not_found": {"flat": "Of the flat structures that r²SCAN+rVV10 followed, 8 reacted with the surface."}, "reacted_over_the_lowest_intact_in_r²SCAN+rVV10_eV": -3.43, "structures_in_r²SCAN+rVV10": {"surface_cell_ang": [[12.86, 0.0], [-2.05, 12.69]], "heaped": {"shape": "planar", "raised_atoms": 1, "distances_between_neighbours_ang": [2.35, 2.36, 2.38], "each_atom's_nearest_in_the_slab_ang": ["O 2.44, Cl 2.49", "Cl 2.40", "Cl 3.74"], "heights_over_the_clean_slab's_highest_atom_but_H_ang": [0.26, 0.78, 2.2], "largest_move_of_a_slab_atom_but_H_ang": 0.36, "bader_charge_e": -0.06, "atoms'_Hirshfeld_moments_muB": [0.8, 0.9, 1.2], "moment_of_the_cell_muB": 3.0, "highest_filled_and_lowest_empty_level_on_the_mesh_from_the_vacuum_eV": [-4.23, -3.33], "binding_within_the_cluster_lifted_off_and_frozen_eV": 8.09, "binding_of_that_frozen_cluster_to_the_slab_eV": 1.8, "distance_to_its_periodic_image_ang": 10.6, "atoms_from_its_middle_ang": ["Ir -1.09 0.12 -0.82", "Ir 1.18 0.65 -0.30", "Ir -0.09 -0.76 1.12"], "nearest_slab_atoms_ang": ["Cl 2.19 2.37 -1.62", "O -1.88 1.03 -2.94", "Cl -3.48 -0.50 -1.06", "Si -3.22 0.11 -2.99"]}, "reacted": {"shape": "planar", "distances_between_neighbours_ang": [2.41, 2.44, 2.6], "each_atom's_nearest_in_the_slab_ang": ["Cl 2.20, Si 2.38", "Cl 2.21, Si 2.35", "Cl 2.19, Si 2.35"], "heights_over_the_clean_slab's_highest_atom_but_H_ang": [-0.35, 0.04, -0.22], "slab_bonds_parted": {"Cl–Si": 3}, "largest_move_of_a_slab_atom_but_H_ang": 2.0, "bader_charge_e": -0.72, "atoms'_Hirshfeld_moments_muB": [0.8, 0.9, 0.7], "moment_of_the_cell_muB": 3.0, "highest_filled_and_lowest_empty_level_on_the_mesh_from_the_vacuum_eV": [-6.39, -5.72], "distance_to_its_periodic_image_ang": 10.5, "atoms_from_its_middle_ang": ["Ir 0.42 -1.39 -0.17", "Ir 0.98 0.93 0.22", "Ir -1.40 0.46 -0.04"], "nearest_slab_atoms_ang": ["Cl -3.02 1.34 1.13", "Cl -0.07 -3.33 0.72", "Cl 2.78 1.59 1.31", "Si 1.25 2.16 -1.76", "Si -2.40 0.49 -2.18", "Si 1.04 -2.48 -2.19", "O -1.68 -0.77 -2.89", "O -0.36 -3.03 -2.80", "O 1.47 1.14 -3.00", "O 2.55 3.13 -1.66", "O 1.75 -1.47 -3.24", "O 0.00 3.13 -2.12", "O -2.08 1.81 -3.06"]}}, "lone_adatom": {"binding_against_the_free_atom_eV": {"r²SCAN+rVV10": 1.6, "PBEsol": 2.3, "rev-vdW-DF2": 1.76}, "in_r²SCAN+rVV10": {"each_atom's_nearest_in_the_slab_ang": ["Cl 2.26, Cl 2.27"], "heights_over_the_clean_slab's_highest_atom_but_H_ang": [-0.14], "largest_move_of_a_slab_atom_but_H_ang": 0.53, "bader_charge_e": -0.03, "atoms'_Hirshfeld_moments_muB": [1.0], "moment_of_the_cell_muB": 1.0, "highest_filled_and_lowest_empty_level_on_the_mesh_from_the_vacuum_eV": [-4.81, -3.51]}}, "free_atom's_unpaired_electrons": {"r²SCAN+rVV10": 3.0, "PBEsol": 3.0, "rev-vdW-DF2": 3.0, "HSE06+D3(BJ)": 3.0}, "bulk_metal_cohesive_energy_eV": {"r²SCAN+rVV10": 7.58, "PBEsol": 8.38, "rev-vdW-DF2": 7.71}, "clean_slab_in_r²SCAN+rVV10": {"band_edges_from_the_vacuum_on_a_2x2_mesh_through_Gamma_eV": [-8.56, -1.8]}, "other_runs": "Those of the lone adatom, the clean slab and the other references are in this pair's record of two atoms, and each smaller cluster's in its own.", "notes_on_the_results": {"doubts": ["An atom of the flat cluster of 2 lies 0.6 Å below the slab's highest atom but H, and so in the surface or a hollow of it.", "With 1, 2 and 3 Ir a reacted structure lies lower in r²SCAN+rVV10, so the intact ones that the energies use are only metastable."]}, "run_times": ["relaxations with a learned potential, and not DFT, 4 runs (107 atoms): 1 to 15 s each on one shared H100.", "search for a cluster's structures on the learned potential PET-MAD-S v1.6.0 (107 atoms): 560 s on 8 vCPUs (AMD EPYC).", "search for a cluster's structures on the learned potential PET-OMat-S v1.0.0 (107 atoms): 612 s on 8 vCPUs (Intel Xeon).", "r²SCAN+rVV10 points of a first look at a cluster, in the DFT code, 8 runs (107 atoms): 185 to 623 s each on 8 vCPUs (AMD EPYC, AMD EPYC 9755, Intel Xeon).", "r²SCAN+rVV10 points of a first look at a cluster (first steps chosen on PET-MAD-S v1.6.0, corrected to them), in the DFT code, 7 runs (107 atoms): 191 to 908 s each on 8 vCPUs (AMD EPYC, AMD EPYC 9755, Intel Xeon).", "r²SCAN+rVV10 points of a first look at a cluster (first steps chosen on PET-OMat-S v1.0.0, corrected to them), in the DFT code, 6 runs (107 atoms): 219 to 408 s each on 8 vCPUs (AMD EPYC, AMD EPYC 9755, Intel Xeon).", "r²SCAN+rVV10 points that relax a cluster (first steps chosen on PET-MAD-S v1.6.0, corrected to them), in the DFT code, 3 runs (107 atoms): 889 to 1,678 s each on 8 vCPUs (AMD EPYC, AMD EPYC 9755, Intel Xeon).", "r²SCAN+rVV10 points that relax a cluster, in the DFT code, 5 runs (107 atoms): 171 to 4,009 s each on 8 vCPUs (AMD EPYC, AMD EPYC 9755, Intel Xeon).", "r²SCAN+rVV10 points that relax a cluster (first steps chosen on PET-OMat-S v1.0.0, corrected to them), in the DFT code, 5 runs (107 atoms): 299 to 2,113 s each on 8 vCPUs (Intel Xeon).", "r²SCAN+rVV10 points that relax a cluster, with the search for lower states, in the DFT code, 2 runs (107 atoms): 676 to 815 s each on 16 vCPUs (Intel Xeon, Intel Xeon 6975P-C).", "r²SCAN+rVV10 points that relax a cluster, with the search for lower states (first steps chosen on PET-OMat-S v1.0.0, corrected to them), in the DFT code (107 atoms): 652 s on 16 vCPUs (Intel Xeon).", "PBEsol points that relax a cluster, with the search for lower states, in the DFT code, 2 runs (107 atoms): 820 to 1,132 s each on 16 vCPUs (Intel Xeon).", "rev-vdW-DF2 points that relax a cluster, with the search for lower states, in the DFT code (107 atoms): 538 s on 16 vCPUs (AMD EPYC 9755).", "r²SCAN+rVV10 single points of a cluster lifted off its slab, with the search for lower states, in the DFT code (3 atoms): 532 s on 8 vCPUs (Intel Xeon)."]}